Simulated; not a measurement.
{"series": "Pairs of S on a site of C with a defect on a site of C in diamond, at the charge 0", "what_changes": "the partner", "about": "These values are gathered from the members' own records, and the series may have further members that aren't given here. A pair of members is compared in the methods that have both. The methods disagree on it if two put it in opposite orders, each by more than any stated margin, and it's otherwise too close to tell if one is within that margin. Signs are counted likewise. A percentage is null where the mean size is within the margin. Agreement between methods doesn't show that they're right.", "quantities": [{"quantity": "the relaxation volume, in Å³", "methods_and_checks": ["Plane-wave PAW DFT, from supercells' stresses, with each method on its own lattice. Against measurements, and as a share of their mean size, HSE06 missed the volumes of 12 dopants in Si, Ge, GaAs and diamond by 20% on average, the pressure shifts of 16 levels in Si, Ge, GaAs and InP by 19%, and the traceless dipoles of 6 defects in Si and diamond by 26%, with every clear sign right. Most of those levels' shifts are largely the band's own. No other host was checked, and so no oxide or nitride."], "members": [{"member": "Al on a site of C", "HSE06": 17.9, "DD-r²SCAN": 18.1, "r²SCAN": 18.4}, {"member": "B on a site of C", "HSE06": 9.3, "DD-r²SCAN": 9.4, "r²SCAN": 9.6}, {"member": "Be on a site of C", "HSE06": 10.1, "DD-r²SCAN": 10.2, "r²SCAN": 10.4}, {"member": "Mg on a site of C", "HSE06": 16.0, "DD-r²SCAN": 16.1, "r²SCAN": 16.4}, {"member": "S on a site of C", "HSE06": 15.3, "DD-r²SCAN": 15.5, "r²SCAN": 16.0}, {"member": "a vacancy of C", "HSE06": 1.0, "DD-r²SCAN": 1.1, "r²SCAN": 1.4}], "agreement": {"margin": 0.7, "all methods": {"on_each_member's_sign": {"agree": 6, "disagree": 0}, "on_each_pair's_order": {"agree": 14, "disagree": 0, "too_close_to_tell": 1}}, "DD-r²SCAN against HSE06": {"on_each_member's_sign": {"agree": 6, "disagree": 0}, "on_each_pair's_order": {"agree": 14, "disagree": 0, "too_close_to_tell": 1}, "mean_difference": 0.133, "mean_absolute_difference_as_percent_of_the_mean_size": 1.1, "mean_absolute_difference_in_changes_between_members_as_percent_of_their_mean_size": 0.7}, "r²SCAN against HSE06": {"on_each_member's_sign": {"agree": 6, "disagree": 0}, "on_each_pair's_order": {"agree": 14, "disagree": 0, "too_close_to_tell": 1}, "mean_difference": 0.433, "mean_absolute_difference_as_percent_of_the_mean_size": 3.7, "mean_absolute_difference_in_changes_between_members_as_percent_of_their_mean_size": 2.4}}}]}